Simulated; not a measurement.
{"material": "Im-3m W(111) on R-3m YOF(0001)", "family": "metals on semiconductors and insulators", "design": {"substrate": "YOF", "film": "W", "fit": 1}, "method": "One abrupt interface between two stoichiometric slabs in vacuum, at 0 K, with the film strained to the substrate. Each crystal was relaxed beforehand in r²SCAN+rVV10 in VASP. The learned potential PET-MAD ranked its faces and endings, and with D3 chose the arrangement, and but for a ferromagnet set the film's thinning and inner displacements and each slab's far face, which DFT holds as they are. r²SCAN+rVV10 in our DFT code (PAW, 480 eV, dipole correction) relaxed up to 6 Å on each side of the interface, and the same atoms of each slab alone, for up to three pairs of endings. The values are those of the pair with the highest work of separation less what its two cuts cost in the potential. Band edges are those of the unstrained bulk crystals in HSE06, plus any spin–orbit shift from r²SCAN in VASP, lined up by the atoms' potentials in each slab's middle, and followed to the interface along any field there.", "check_against_measurements": {"summary": "The barriers were compared with published measurements on 249 pairs, whatever face was measured and with a pair's two barriers related by its measured gap, and were 0.45 eV off for electrons and 0.53 for holes (root mean square), with the largest misses on wide gaps. Their differences between two substrates under one metal beat predicting none, though for electrons only narrowly without the gaps of over 5 eV, but those between two metals on one substrate didn't: they were 0.44 eV off against 0.38, though 70% of those measured at 0.2 eV or more had the right sign. The works were compared with those of 62 pairs, mostly from liquid drops on ceramics or glass and then raised by 28% (the median by which the solid metals' calculated surface energies exceed their liquids' measured surface tensions), and were 0.76 J/m² too high on average, most of all on nitrides, SiC and diamond, and their differences were worse than predicting none (1.04 against 0.54 J/m²). The dipole is unchecked. Where two metals' barriers were calculated to differ by 0.65 eV or more, the measured difference was typically a third of that, so a ranking of metals is the calculation's, and may not hold in real contacts. The 25 electron barriers that were calculated at 0.6 eV or less, with 1.5 eV or more for holes, were 0.5 eV too low on average. About a fifth of the library was added after this comparison: most of its magnets, ordered alloys and semimetals, every crystal of over 24 atoms, and those with Pr, Nd or a noble gas. Eleven electron barriers with those metals, seven of them Cr's, were then 0.77 eV off, or 0.43 without Cr on BN, which was 2.2 eV too low. Three more were stopped unfinished.", "properties": {"electron barrier": {"bar": "missed, with an error in a change of substrate of 0.63 eV, against a bar of 0.40 and 1.31 for predicting no change", "least_change_taken_as_resolved": "0.65 eV"}, "hole barrier": {"bar": "missed, with an error in a change of substrate of 0.80 eV, against a bar of 0.40 and 1.71 for predicting no change", "least_change_taken_as_resolved": "0.8 eV"}}, "failed": {"a barrier's change between two metals on one substrate": "an error of 0.44 eV, against a bar of 0.40 and 0.38 for predicting no change", "work of separation": "an error in a change of 1.04 J/m², against a bar of 0.45 and 0.54 for predicting no change"}}, "known_limit": "Against measurements of liquid metals on crystals with a gap, this method's works of separation did worse than predicting no change. They are those of ideal, clean faces, and can be many times the measured ones, above all on diamond, SiC and nitrides. Our DFT code often warns that a k-mesh, which is shifted off Γ, lacks the crystal's symmetry. For 107 bulk crystals with that warning, the HSE06 gaps were within 0.1 eV of VASP's. Its effect on the slabs is untested.", "warnings": ["Nothing tests whether the two crystals would react, or whether this interface could be grown. Other faces, endings or oxygen contents can give very different values."], "substrate": {"formula": "YOF", "space_group": "R-3m", "lattice_lengths_A": [3.786, 3.786, 18.832], "face": "(0001)", "cells_in_the_ending": 1, "outer_planes_before_relaxing": "F, Y at 1.0 Å, O at 1.6 Å", "hse06_gap_eV": 6.66, "spin_orbit_coupling_included": true, "bare_ionisation_energy_eV": 7.53, "bare_electron_affinity_eV": 0.87}, "film": {"formula": "W", "space_group": "Im-3m", "lattice_lengths_A": [3.159, 3.159, 3.159], "face": "(111)", "cells_in_the_ending": 1, "outer_planes_before_relaxing": "W, W at 0.9 Å, W at 1.8 Å, W at 2.7 Å", "bare_work_function_eV": 4.3}, "fit": "3 cells of W(111) on 4 of YOF(0001), with [11-2] along [1-210], in 49.7 Å² and 111 atoms; the film is strained by −2.1% and −2.1% in the plane and +2.0% along its normal", "values": {"electron_barrier_eV": 2.1, "hole_barrier_eV": 4.56, "work_of_separation_J_per_m2": 0.7, "shortest_distance_across_A": 2.28, "interface_dipole_eV": 1.33}, "standard_errors": {}, "definitions": {"electron_barrier_eV": "The substrate's conduction edge less the Fermi level.", "hole_barrier_eV": "The Fermi level less the substrate's valence edge.", "work_of_separation_J_per_m2": "The energy to part the interface into two relaxed slabs, with the film still strained.", "shortest_distance_across_A": "The shortest distance between an atom of the substrate and one of the film.", "interface_dipole_eV": "How far joining raises the film's levels against the substrate's, from where a common vacuum level puts them."}, "search": ["the learned potential PET-MAD, with D3's dispersion, relaxed 32 placings, and has a work of separation of 0.97 J/m² for this one", "YOF ends, before relaxing and in one cell of its face, in F, Y at 1.0 Å, O at 1.6 Å"], "other_endings": [], "bonding": "shortest distance across 2.28 Å (W–F, the film's atom first); contacts within 1.17 times their covalent radii and 0.7 Å of both atoms' shortest: W–F 6.0 per nm² at 2.28–2.29 Å", "structure": {"cell_A": [[7.572, 0.0, 0.0], [-3.786, 6.558, 0.0], [0.0, 0.0, 44.8]], "symbols": "F Y O O Y F F Y O O Y F F Y O O Y F F Y O O Y F F Y O O Y F F Y O O Y F F Y O O Y F F Y O O Y F F Y O O Y F F Y O O Y F F Y O O Y F F Y O O Y F W W W W W W W W W W W W W W W W W W W W W W W W W W W W W W W W W W W W W W W", "substrate_atoms": 72, "positions_from_the_learned_potential_A": [[1.9, 1.1, 7.15], [0.0, 2.19, 8.21], [0.0, 0.0, 8.79], [0.0, 2.19, 10.47], [5.68, 3.28, 11.03], [1.89, 1.09, 12.09], [1.89, 3.28, 13.45], [1.89, 1.09, 14.5], [0.0, 2.19, 15.05], [1.89, 1.09, 16.77], [0.0, 2.19, 17.32], [0.0, 0.0, 18.37], [0.0, 2.19, 19.78], [5.66, 3.27, 20.74], [1.91, 1.11, 21.37], [1.91, 3.35, 23.07], [1.86, 1.13, 23.57], [0.0, 2.18, 24.52], [0.0, 4.38, 7.15], [-1.89, 5.46, 8.21], [-1.89, 3.28, 8.79], [-1.89, 5.47, 10.47], [7.57, 0.0, 11.03], [0.0, 4.37, 12.09], [-0.0, 6.56, 13.45], [0.0, 4.37, 14.5], [-1.89, 5.46, 15.05], [-0.0, 4.37, 16.77], [-1.89, 5.46, 17.32], [-1.89, 3.28, 18.37], [-1.89, 5.48, 19.78], [-3.77, 6.55, 20.74], [-0.02, 4.37, 21.36], [0.0, 6.56, 23.17], [-0.02, 4.32, 23.57], [-1.77, 5.11, 24.91], [5.68, 1.1, 7.15], [3.79, 2.19, 8.21], [3.79, 0.0, 8.79], [3.79, 2.19, 10.47], [1.89, 3.28, 11.03], [5.68, 1.09, 12.09], [5.68, 3.28, 13.45], [5.68, 1.09, 14.5], [3.79, 2.19, 15.05], [5.68, 1.09, 16.77], [3.79, 2.19, 17.32], [3.79, 0.0, 18.37], [3.79, 2.18, 19.78], [1.89, 3.3, 20.74], [5.69, 1.08, 21.36], [5.61, 3.26, 23.06], [5.73, 1.11, 23.57], [3.42, 2.26, 24.91], [3.79, 4.38, 7.15], [1.89, 5.46, 8.21], [1.89, 3.28, 8.79], [1.89, 5.47, 10.47], [3.79, 0.0, 11.03], [3.79, 4.37, 12.09], [3.79, 6.56, 13.45], [3.79, 4.37, 14.5], [1.89, 5.46, 15.05], [3.79, 4.37, 16.77], [1.89, 5.46, 17.32], [1.89, 3.28, 18.37], [1.88, 5.47, 19.78], [3.79, 0.0, 20.77], [3.78, 4.37, 21.34], [-3.73, 6.51, 23.06], [3.78, 4.38, 23.58], [2.16, 5.77, 24.92], [2.55, 2.21, 37.65], [0.02, 2.21, 36.89], [1.28, 0.02, 36.06], [-1.24, 4.39, 35.1], [0.02, 2.21, 34.17], [1.28, 0.02, 33.23], [2.54, 2.21, 32.3], [0.02, 2.21, 31.37], [1.28, 0.02, 30.44], [2.56, 2.21, 29.52], [0.02, 2.2, 28.56], [1.27, 0.08, 27.71], [2.61, 2.24, 26.9], [-1.24, 4.39, 37.65], [3.81, 4.39, 36.89], [5.07, 2.21, 36.06], [6.33, 0.02, 35.1], [3.81, 4.39, 34.17], [5.07, 2.21, 33.23], [-1.24, 4.39, 32.3], [3.81, 4.39, 31.38], [5.07, 2.21, 30.44], [-1.25, 4.4, 29.52], [3.81, 4.39, 28.56], [5.13, 2.18, 27.71], [-1.3, 4.43, 26.9], [6.33, 0.02, 37.65], [3.81, 0.02, 36.89], [1.28, 4.39, 36.06], [2.55, 2.21, 35.1], [3.81, 0.02, 34.17], [1.28, 4.39, 33.23], [6.33, 0.02, 32.3], [3.81, 0.02, 31.37], [1.28, 4.39, 30.44], [6.33, 0.0, 29.52], [3.81, 0.02, 28.56], [1.24, 4.35, 27.71], [2.55, 6.5, 26.89]], "relaxed_positions_A": [[1.9, 1.1, 7.15], [0.0, 2.19, 8.21], [0.0, 0.0, 8.79], [0.0, 2.19, 10.47], [5.68, 3.28, 11.03], [1.89, 1.09, 12.09], [1.89, 3.28, 13.45], [1.89, 1.09, 14.5], [0.0, 2.19, 15.05], [1.89, 1.09, 16.77], [0.0, 2.19, 17.32], [0.0, 0.0, 18.37], [0.0, 2.19, 19.73], [5.67, 3.28, 20.77], [1.9, 1.11, 21.35], [1.92, 3.34, 23.03], [1.86, 1.1, 23.6], [0.0, 2.19, 24.42], [0.0, 4.38, 7.15], [-1.89, 5.46, 8.21], [-1.89, 3.28, 8.79], [-1.89, 5.47, 10.47], [7.57, 0.0, 11.03], [0.0, 4.37, 12.09], [0.0, 6.56, 13.45], [0.0, 4.37, 14.5], [-1.89, 5.46, 15.05], [0.0, 4.37, 16.77], [-1.89, 5.46, 17.32], [-1.89, 3.28, 18.37], [-1.88, 5.47, 19.74], [-3.77, 6.55, 20.78], [-0.02, 4.37, 21.35], [0.0, 6.56, 23.09], [0.01, 4.34, 23.6], [-1.79, 5.18, 24.79], [5.68, 1.1, 7.15], [3.79, 2.19, 8.21], [3.79, 0.0, 8.79], [3.79, 2.19, 10.47], [1.89, 3.28, 11.03], [5.68, 1.09, 12.09], [5.68, 3.28, 13.45], [5.68, 1.09, 14.5], [3.79, 2.19, 15.05], [5.68, 1.09, 16.77], [3.79, 2.19, 17.32], [3.79, 0.0, 18.37], [3.79, 2.17, 19.73], [1.9, 3.29, 20.78], [5.69, 1.08, 21.35], [5.61, 3.27, 23.03], [5.7, 1.12, 23.6], [3.49, 2.24, 24.79], [3.79, 4.38, 7.15], [1.89, 5.46, 8.21], [1.89, 3.28, 8.79], [1.89, 5.47, 10.47], [3.79, 0.0, 11.03], [3.79, 4.37, 12.09], [3.79, 6.56, 13.45], [3.79, 4.37, 14.5], [1.89, 5.46, 15.05], [3.79, 4.37, 16.77], [1.89, 5.46, 17.32], [1.89, 3.28, 18.37], [1.88, 5.47, 19.74], [3.79, 0.0, 20.8], [3.79, 4.37, 21.32], [-3.74, 6.51, 23.03], [3.79, 4.37, 23.63], [2.1, 5.71, 24.79], [2.54, 2.2, 37.61], [0.02, 2.2, 36.86], [1.28, 0.01, 36.03], [-1.25, 4.38, 35.07], [0.01, 2.2, 34.13], [1.28, 0.01, 33.2], [2.54, 2.2, 32.27], [0.01, 2.2, 31.32], [1.28, 0.01, 30.39], [2.54, 2.2, 29.48], [0.01, 2.2, 28.48], [1.27, 0.04, 27.67], [2.55, 2.2, 26.87], [-1.25, 4.38, 37.61], [3.8, 4.38, 36.86], [5.06, 2.2, 36.03], [6.32, 0.01, 35.07], [3.8, 4.38, 34.13], [5.06, 2.2, 33.2], [-1.25, 4.38, 32.27], [3.8, 4.39, 31.33], [5.06, 2.2, 30.39], [-1.25, 4.39, 29.48], [3.8, 4.38, 28.48], [5.09, 2.19, 27.67], [-1.26, 4.39, 26.87], [6.32, 0.01, 37.61], [3.8, 0.01, 36.86], [1.28, 4.38, 36.03], [2.54, 2.2, 35.07], [3.8, 0.01, 34.13], [1.28, 4.38, 33.2], [6.32, 0.01, 32.27], [3.8, 0.01, 31.33], [1.27, 4.38, 30.39], [6.32, 0.01, 29.48], [3.8, 0.01, 28.48], [1.25, 4.36, 27.66], [2.53, 6.56, 26.88]], "largest_force_eV_per_A": 0.039}, "run_times": ["structure search with the learned potential PET-MAD and D3 (111 atoms): 247 s on 16 vCPUs (AMD EPYC).", "r²SCAN+rVV10 potentials and edges of a bulk crystal in our DFT code (6 atoms): 11 s on 16 vCPUs (AMD EPYC).", "HSE06 band edges of a bulk crystal in our DFT code (6 atoms): 9 s on 16 vCPUs (AMD EPYC).", "r²SCAN+rVV10 relaxation of a slab in our DFT code, 3 runs (39 to 111 atoms): 42 to 871 s each on 16 vCPUs (AMD EPYC).", "r²SCAN+rVV10 single point of a slab in our DFT code (111 atoms): 184 s on 60 vCPUs (AMD EPYC).", "r²SCAN+rVV10 single point of a slab in our DFT code, 2 runs (39 to 72 atoms): 50 to 68 s each on 16 vCPUs (AMD EPYC)."]}